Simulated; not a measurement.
{"series": "Paramagnetic pairs with La on a site of Hf in Hf₀.₅Zr₀.₅O₂ in hafnia's polar orthorhombic form, with Hf and Zr in alternate (001) planes, at the charge -2", "what_changes": "its partner (a small v is a vacancy)", "about": "These values are gathered from the members' own records, and the series may have further members that aren't given here. A pair of members is compared in the methods that have both. The methods disagree on it if two put it in opposite orders, each by more than any stated margin, and it's otherwise too close to tell if one is within that margin. Signs are counted likewise. A percentage is null where the mean size is within the margin. Agreement between methods doesn't show that they're right.", "quantities": [{"quantity": "the principal hyperfine coupling of ¹⁷⁷Hf, for the shell and along the axis where it's largest in HSE06, in MHz", "methods_and_checks": ["These are calculated by DFT in VASP, in HSE06, a dielectric-dependent PBE0, r²SCAN and PBEsol, all at HSE06's static structure, with no spin–orbit coupling. Even in the hybrids, a small isotropic part can be off by tens of per cent or more for that reason, as each record's tests on radicals show. Each cell has one k-point. For the same spin density a coupling goes as 1/S. Against measured couplings, HSE06's median error in size was 7% for nuclei other than transition-metal guests' own, which passed our check, and 39% for those, which missed it: d³ and d⁵ ions were too small, and the d⁷ and d⁸ ions of Co, Ni and Cu too large."], "members": [{"member": "W_Hf, S = 3/2", "note": "a small coupling of Zr is rough; the PAW file's error in its metal's a is large", "HSE06": 1.95, "DD-PBE0": 2.05, "r²SCAN": 1.79, "PBEsol": 2.53}, {"member": "v_O, S = 1/2", "note": "on site 2 of O's 4 kinds (2 Hf and 1 Zr at a mean 2.11 Å in the crystal); a small coupling of Zr is rough; the PAW file's error in its metal's a is large", "HSE06": -29.0, "DD-PBE0": -28.4, "r²SCAN": -35.9, "PBEsol": -18.8}], "agreement": {"margin": 1.0, "all methods": {"on_each_member's_sign": {"agree": 2, "disagree": 0}, "on_each_pair's_order": {"agree": 1, "disagree": 0}}, "DD-PBE0 against HSE06": {"on_each_member's_sign": {"agree": 2, "disagree": 0}, "on_each_pair's_order": {"agree": 1, "disagree": 0}, "mean_difference": 0.35, "mean_absolute_difference_as_percent_of_the_mean_size": 2.3, "mean_absolute_difference_in_changes_between_members_as_percent_of_their_mean_size": 1.6}, "r²SCAN against HSE06": {"on_each_member's_sign": {"agree": 2, "disagree": 0}, "on_each_pair's_order": {"agree": 1, "disagree": 0}, "mean_difference": -3.53, "mean_absolute_difference_as_percent_of_the_mean_size": 22.8, "mean_absolute_difference_in_changes_between_members_as_percent_of_their_mean_size": 21.8}, "PBEsol against HSE06": {"on_each_member's_sign": {"agree": 2, "disagree": 0}, "on_each_pair's_order": {"agree": 1, "disagree": 0}, "mean_difference": 5.39, "mean_absolute_difference_as_percent_of_the_mean_size": 34.8, "mean_absolute_difference_in_changes_between_members_as_percent_of_their_mean_size": 31.1}}}, {"quantity": "the principal hyperfine coupling of ¹⁷O, for the shell and along the axis where it's largest in HSE06, in MHz", "methods_and_checks": ["These are calculated by DFT in VASP, in HSE06, a dielectric-dependent PBE0, r²SCAN and PBEsol, all at HSE06's static structure, with no spin–orbit coupling. Even in the hybrids, a small isotropic part can be off by tens of per cent or more for that reason, as each record's tests on radicals show. Each cell has one k-point. For the same spin density a coupling goes as 1/S. Against measured couplings, HSE06's median error in size was 7% for nuclei other than transition-metal guests' own, which passed our check, and 39% for those, which missed it: d³ and d⁵ ions were too small, and the d⁷ and d⁸ ions of Co, Ni and Cu too large."], "members": [{"member": "W_Hf, S = 3/2", "note": "a small coupling of Zr is rough; the PAW file's error in its metal's a is large", "HSE06": -8.33, "DD-PBE0": -8.36, "r²SCAN": -8.73, "PBEsol": -8.03}, {"member": "v_O, S = 1/2", "note": "on site 2 of O's 4 kinds (2 Hf and 1 Zr at a mean 2.11 Å in the crystal); a small coupling of Zr is rough; the PAW file's error in its metal's a is large", "HSE06": -14.8, "DD-PBE0": -14.4, "r²SCAN": -17.4, "PBEsol": -10.2}], "agreement": {"margin": 1.0, "all methods": {"on_each_member's_sign": {"agree": 2, "disagree": 0}, "on_each_pair's_order": {"agree": 1, "disagree": 0}}, "DD-PBE0 against HSE06": {"on_each_member's_sign": {"agree": 2, "disagree": 0}, "on_each_pair's_order": {"agree": 1, "disagree": 0}, "mean_difference": 0.185, "mean_absolute_difference_as_percent_of_the_mean_size": 1.9, "mean_absolute_difference_in_changes_between_members_as_percent_of_their_mean_size": 6.6}, "r²SCAN against HSE06": {"on_each_member's_sign": {"agree": 2, "disagree": 0}, "on_each_pair's_order": {"agree": 1, "disagree": 0}, "mean_difference": -1.5, "mean_absolute_difference_as_percent_of_the_mean_size": 13.0, "mean_absolute_difference_in_changes_between_members_as_percent_of_their_mean_size": 34.0}, "PBEsol against HSE06": {"on_each_member's_sign": {"agree": 2, "disagree": 0}, "on_each_pair's_order": {"agree": 1, "disagree": 0}, "mean_difference": 2.45, "mean_absolute_difference_as_percent_of_the_mean_size": 21.2, "mean_absolute_difference_in_changes_between_members_as_percent_of_their_mean_size": 66.5}}}, {"quantity": "the principal hyperfine coupling of ⁹¹Zr, for the shell and along the axis where it's largest in HSE06, in MHz", "methods_and_checks": ["These are calculated by DFT in VASP, in HSE06, a dielectric-dependent PBE0, r²SCAN and PBEsol, all at HSE06's static structure, with no spin–orbit coupling. Even in the hybrids, a small isotropic part can be off by tens of per cent or more for that reason, as each record's tests on radicals show. Each cell has one k-point. For the same spin density a coupling goes as 1/S. Against measured couplings, HSE06's median error in size was 7% for nuclei other than transition-metal guests' own, which passed our check, and 39% for those, which missed it: d³ and d⁵ ions were too small, and the d⁷ and d⁸ ions of Co, Ni and Cu too large."], "members": [{"member": "W_Hf, S = 3/2", "note": "a small coupling of Zr is rough; the PAW file's error in its metal's a is large", "HSE06": -7.37, "DD-PBE0": -7.57, "r²SCAN": -6.76, "PBEsol": -8.6}, {"member": "v_O, S = 1/2", "note": "on site 2 of O's 4 kinds (2 Hf and 1 Zr at a mean 2.11 Å in the crystal); a small coupling of Zr is rough; the PAW file's error in its metal's a is large", "HSE06": 37.5, "DD-PBE0": 38.5, "r²SCAN": 30.2, "PBEsol": 28.6}], "agreement": {"margin": 1.0, "all methods": {"on_each_member's_sign": {"agree": 2, "disagree": 0}, "on_each_pair's_order": {"agree": 1, "disagree": 0}}, "DD-PBE0 against HSE06": {"on_each_member's_sign": {"agree": 2, "disagree": 0}, "on_each_pair's_order": {"agree": 1, "disagree": 0}, "mean_difference": 0.4, "mean_absolute_difference_as_percent_of_the_mean_size": 2.7, "mean_absolute_difference_in_changes_between_members_as_percent_of_their_mean_size": 2.7}, "r²SCAN against HSE06": {"on_each_member's_sign": {"agree": 2, "disagree": 0}, "on_each_pair's_order": {"agree": 1, "disagree": 0}, "mean_difference": -3.35, "mean_absolute_difference_as_percent_of_the_mean_size": 17.6, "mean_absolute_difference_in_changes_between_members_as_percent_of_their_mean_size": 17.6}, "PBEsol against HSE06": {"on_each_member's_sign": {"agree": 2, "disagree": 0}, "on_each_pair's_order": {"agree": 1, "disagree": 0}, "mean_difference": -5.06, "mean_absolute_difference_as_percent_of_the_mean_size": 22.6, "mean_absolute_difference_in_changes_between_members_as_percent_of_their_mean_size": 17.1}}}]}